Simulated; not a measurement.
{"property": "nucleation of a metal on a surface: a small cluster, flat against heaped", "metal": "Zn", "atoms": 6, "substrate": "bare θ-TaN(0001), ending in Ta", "series": ["Zn clusters on bare θ-TaN(0001), ending in Ta, by the number of atoms", "Clusters of 6 atoms on bare θ-TaN(0001), ending in Ta, by the metal", "Clusters of 6 Zn atoms, by the substrate"], "slab": "The slab was cut from the bulk crystal, with 7 atomic layers, and Ta outermost on both sides. The lowest 3 are held at the bulk's places. Its cell has 84 atoms. θ-TaN has the structure of WC, and isn't the usual hexagonal phase, ε. Barrier films are mostly cubic or amorphous.", "method": "Plane-wave PAW DFT, with a dipole correction, a 3×3 k-mesh and 0.15 eV of Gaussian smearing, from which the energies are extrapolated to none. PBEsol (cutoff 510 eV) chose the structures. r²SCAN+rVV10 (510 eV) and RPBE (510 eV) relaxed those again wherever they give a value, with no wider search. All are on r²SCAN+rVV10's lattice. In the DFT code each final energy had a search for lower electronic states with collinear spins, which doesn't try every magnetic order. There is no spin–orbit, zero-point or thermal term, and no vibrations were calculated. The free atom is in each method's lowest state, which needn't be the real atom's.", "search": "The learned potentials PET-MAD-S v1.6.0 and PET-OMat-S v1.0.0 (with D3) and a third one relaxed 526 random, grown and altered starts, and any that split or came within 4.3 Å of its periodic image was dropped. PBEsol at 450 eV on a 2×2 k-mesh shifted off Γ began to relax 19 of their low structures, and went on with 7, of which 2 had the full settings. A potential also chose some of the relaxations' steps, but every structure here ends on DFT's own forces (at most 0.06 eV/Å, or 0.08 in the other relaxed methods).", "definitions": "A cluster is heaped if an atom sits on top of others, or stands over 1.2 Å above one and clearly further from the slab, so an upright one counts. Any other is called flat, and can be tilted, puckered or even three-dimensional. Either may be a saddle. One under which a bond of the slab has parted counts apart, as reacted. Reactions, alloying and defects weren't searched for. But for their difference, the energies are of the lower of flat and heaped, and a positive binding is a gain.", "known_errors": "This method missed our own marks against measurements. In r²SCAN+rVV10, dimers' binding on metals had a median error of 47% (0.09 eV; always guessing the measured median gives 34%), too strong in 6 of 14, with the right sign in 10 of 11 changes over 0.1 eV. Lone atoms' binding, nearly all on metals, had a median error of 26% (0.53 eV; always guessing the measured median gives 15%), too strong in 21 of 26, with the right sign in 48 of 62 changes over 0.1 eV. Whether the flat cluster of six is the lower gave the observed wetting in 50 of 59 pairs, and wrongly said 'wets' in 9 and 'does not wet' in 0, while guessing that metals alone are wetted gets 50. No nitride, silica or passivated face was among these. A search of twice the effort from another seed, on 25 random pairs of this sort, ended over 0.1 eV lower for 8 of 129 structures and as much higher for 1 (by at most 1.2 eV, or 11% of that one's binding against free atoms). It found 6 forms that the first hadn't, and missed 3. With a denser mesh (and a metal one layer thicker) or a wider sheet, the binding per atom of 12 clusters of four against free atoms moved by at most 0.09 eV (2%). Heaped less flat moved by at most 0.11 eV (10% of its mean size), but for one case whose new search missed the lowest heap, by 2.0 eV.", "doubts": ["Some of these results are doubtful; see the notes after them."], "energies_eV": {"heaped less flat, for the whole cluster (positive if flat is lower)": {"PBEsol": 0.44, "r²SCAN+rVV10": 0.47, "RPBE": 0.33}, "binding per atom, against lone adatoms": {"PBEsol": 0.07, "r²SCAN+rVV10": 0.0, "RPBE": -0.04}, "binding of the last atom, against a lone adatom": {"PBEsol": 0.15, "r²SCAN+rVV10": 0.05, "RPBE": 0.0}, "energy per atom over the bulk metal": {"PBEsol": -0.55, "r²SCAN+rVV10": -0.58, "RPBE": -0.61}, "binding per atom, against free atoms": {"PBEsol": 2.13, "r²SCAN+rVV10": 2.27, "RPBE": 1.36}, "binding against two clusters, of 4 and 2 atoms": {"PBEsol": 0.43, "r²SCAN+rVV10": 0.3, "RPBE": 0.04}, "binding against two clusters, of 3 and 3 atoms": {"PBEsol": 0.43, "r²SCAN+rVV10": 0.18, "RPBE": 0.01}}, "agreement_on_the_sign": {"heaped less flat, for the whole cluster (positive if flat is lower)": "all 3 methods agree", "binding per atom, against lone adatoms": "too close to tell, as a value is within 0.04 eV of zero"}, "structures_in_PBEsol": {"surface_cell_ang": [[10.15, 0.0], [-5.07, 8.79]], "flat": {"shape": "planar", "raised_atoms": 0, "distances_between_neighbours_ang": [2.52, 2.69, 2.69, 2.69, 2.69, 2.75, 2.75, 2.91], "each_atom's_nearest_in_the_slab_ang": ["Ta 2.68, Ta 2.72, Ta 2.91", "Ta 2.58, Ta 2.82, Ta 2.82", "Ta 2.58, Ta 2.82, Ta 2.82", "Ta 2.74, Ta 2.83, Ta 2.83", "Ta 2.52", "Ta 2.68, Ta 2.72, Ta 2.91"], "heights_over_the_clean_slab's_highest_atom_but_H_ang": [2.17, 2.12, 2.12, 2.22, 2.17, 2.17], "largest_move_of_a_slab_atom_but_H_ang": 0.04, "bader_charge_e": -1.22, "atoms'_Hirshfeld_moments_muB": [0.0, 0.0, 0.0, 0.0, 0.0, 0.0], "moment_of_the_cell_muB": 0.0, "work_function_eV": 4.17, "binding_within_the_cluster_lifted_off_and_frozen_eV": 1.48, "binding_of_that_frozen_cluster_to_the_slab_eV": 11.33, "distance_to_its_periodic_image_ang": 5.0, "atoms_from_its_middle_ang": ["Zn 2.12 1.15 0.01", "Zn 2.21 -1.54 -0.04", "Zn -2.44 1.15 -0.04", "Zn -0.19 -0.33 0.06", "Zn -1.64 -2.85 0.01", "Zn -0.06 2.41 0.01"], "nearest_slab_atoms_ang": ["Ta -1.00 -1.73 -2.16", "Ta 1.54 -0.27 -2.18", "Ta -1.00 1.20 -2.18", "Ta 1.55 2.69 -2.16", "Ta 1.52 -3.25 -2.18", "Ta -3.57 -0.30 -2.18", "Ta 4.07 -1.75 -2.16", "Ta -3.55 2.65 -2.16", "Ta 4.08 1.19 -2.14", "Ta -1.01 4.12 -2.14", "Ta -3.56 -3.19 -2.15", "Ta -0.99 -4.68 -2.15"]}, "heaped": {"shape": "three-dimensional", "raised_atoms": 1, "distances_between_neighbours_ang": [2.46, 2.46, 2.47, 2.47, 2.73, 2.79, 2.79, 2.91, 3.17, 3.17], "each_atom's_nearest_in_the_slab_ang": ["Ta 2.68, Ta 2.74, Ta 2.81", "Ta 2.69, Ta 2.73, Ta 2.85", "Ta 2.69, Ta 2.73, Ta 2.85", "Ta 2.68, Ta 2.74, Ta 2.81", "Ta 2.59, Ta 2.79, Ta 2.79", "Ta 3.73"], "heights_over_the_clean_slab's_highest_atom_but_H_ang": [2.15, 2.17, 2.17, 2.15, 2.12, 3.42], "largest_move_of_a_slab_atom_but_H_ang": 0.07, "bader_charge_e": -1.05, "atoms'_Hirshfeld_moments_muB": [0.0, 0.0, 0.0, 0.0, 0.0, 0.0], "moment_of_the_cell_muB": 0.0, "work_function_eV": 4.2, "binding_within_the_cluster_lifted_off_and_frozen_eV": 1.83, "binding_of_that_frozen_cluster_to_the_slab_eV": 10.54, "distance_to_its_periodic_image_ang": 4.8, "atoms_from_its_middle_ang": ["Zn -2.38 -1.22 -0.21", "Zn -0.72 1.48 -0.20", "Zn 1.64 0.12 -0.20", "Zn 0.14 -2.67 -0.21", "Zn 1.68 2.91 -0.24", "Zn -0.36 -0.61 1.05"], "nearest_slab_atoms_ang": ["Ta 0.93 1.62 -2.37", "Ta 0.96 -1.31 -2.37", "Ta -1.62 0.18 -2.37", "Ta -1.62 -2.80 -2.32", "Ta 3.50 3.09 -2.35", "Ta 0.92 4.58 -2.35", "Ta -4.15 -1.29 -2.39", "Ta 0.95 -4.24 -2.39", "Ta -1.60 3.12 -2.35", "Ta 3.50 0.18 -2.35"]}}, "lone_adatom": {"binding_against_the_free_atom_eV": {"PBEsol": 2.07, "r²SCAN+rVV10": 2.26, "RPBE": 1.4}, "in_PBEsol": {"each_atom's_nearest_in_the_slab_ang": ["Ta 2.66, Ta 2.67, Ta 2.67"], "heights_over_the_clean_slab's_highest_atom_but_H_ang": [2.03], "largest_move_of_a_slab_atom_but_H_ang": 0.04, "bader_charge_e": -0.19, "atoms'_Hirshfeld_moments_muB": [0.0], "moment_of_the_cell_muB": 0.0, "work_function_eV": 4.66}}, "free_atom's_unpaired_electrons": {"PBEsol": 0.0, "r²SCAN+rVV10": 0.0, "RPBE": 0.0}, "bulk_metal_cohesive_energy_eV": {"PBEsol": 1.58, "r²SCAN+rVV10": 1.69, "RPBE": 0.74}, "clean_slab_in_PBEsol": {"work_function_eV": 5.13}, "other_runs": "Those of the lone adatom, the clean slab and the other references are in this pair's record of two atoms, and each smaller cluster's in its own.", "notes_on_the_results": {"doubts": ["With 4, 5 and 6 Zn a learned potential gave a lower structure that came too near its periodic image, such as an endless chain, so a larger cell may hold a lower and longer shape.", "The program questioned the state or energy of the flat cluster in r²SCAN+rVV10 (unconfirmed_state), the heaped cluster in r²SCAN+rVV10 (unconfirmed_state) and the clean slab in r²SCAN+rVV10 (lower_energy_magnetic_state, unconfirmed_state).", "The clean slab is magnetic in r²SCAN+rVV10, which may be an artefact, and the energies there include whatever of that magnetism the metal quenches."]}, "run_times": ["relaxations with a learned potential, and not DFT, 5 runs (90 atoms): 1 to 20 s each on one shared H100.", "search for a cluster's structures on the learned potential PET-MAD-S v1.6.0 (90 atoms): 726 s on 8 vCPUs (AMD EPYC).", "search for a cluster's structures on the learned potential PET-OMat-S v1.0.0 (90 atoms): 529 s on 8 vCPUs (AMD EPYC).", "PBEsol points of a first look at a cluster, in the DFT code, 9 runs (90 atoms): 89 to 288 s each on 8 vCPUs (AMD EPYC, AMD EPYC 9755, Intel Xeon).", "PBEsol points of a first look at a cluster (first steps chosen on PET-MAD-S v1.6.0, corrected to them), in the DFT code, 3 runs (90 atoms): 124 to 150 s each on 8 vCPUs (AMD EPYC 9755).", "PBEsol points of a first look at a cluster (first steps chosen on PET-OMat-S v1.0.0, corrected to them), in the DFT code, 7 runs (90 atoms): 96 to 227 s each on 8 vCPUs (AMD EPYC, AMD EPYC 9755, Intel Xeon).", "PBEsol points that relax a cluster, in the DFT code, 3 runs (90 atoms): 54 to 211 s each on 8 vCPUs (AMD EPYC, Intel Xeon).", "PBEsol points that relax a cluster (first steps chosen on PET-OMat-S v1.0.0, corrected to them), in the DFT code, 2 runs (90 atoms): 268 to 277 s each on 8 vCPUs (AMD EPYC, Intel Xeon).", "PBEsol points that relax a cluster, with the search for lower states, in the DFT code, 2 runs (90 atoms): 483 to 930 s each on 16 vCPUs (AMD EPYC, Intel Xeon).", "r²SCAN+rVV10 points that relax a cluster, with the search for lower states, in the DFT code, 2 runs (90 atoms): 3,681 to 13,194 s each on 16 vCPUs (AMD EPYC, Intel Xeon).", "RPBE points that relax a cluster, with the search for lower states, in the DFT code, 2 runs (90 atoms): 717 to 2,603 s each on 16 vCPUs (AMD EPYC, Intel Xeon).", "PBEsol single points of a cluster lifted off its slab, with the search for lower states, in the DFT code, 2 runs (6 atoms): 16 to 49 s each on 8 vCPUs (AMD EPYC, Intel Xeon)."]}